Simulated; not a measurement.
{"series": "Thermal ALD from Ru(dmbd)(CO)3 and NH3", "what_changes": "the film or its face", "about": "These values are gathered from the members' own records, and the series may have further members that aren't given here. A pair of members is compared in the methods that have both. The methods disagree on it if two put it in opposite orders, each by more than any stated margin, and it's otherwise too close to tell if one is within that margin. Signs are counted likewise. A percentage is null where the mean size is within the margin. Agreement between methods doesn't show that they're right.", "quantities": [{"quantity": "the lowest temperature at which the film grows, limited or not, in K", "methods_and_checks": ["Our own mean-field simulations of thermal ALD on one face of the film, every 25 °C from 50 to 650 °C, with rate constants from plane-wave DFT: rev-vdW-DF2's structures and vibrations, and each functional's single points. Doses are 10 Pa of the precursor for 2 s and 100 Pa of each co-reactant for 10 s. optB88-vdW is close kin to rev-vdW-DF2, and RPBE has no dispersion, which can give a molecule a false barrier to landing. The model has only the film's own surface and buries free carbon only where a quantity says so, so it can miss the decomposition that ends a real window. It assumes that by-products never return, so that an uphill cycle can run, that a dose of Si or B limits itself, and that just one layer of a compound film can react in a cycle, and mixes freely. It also assumes that H and a co-reactant's own species don't crowd the precursor's, though in DFT's layers they do. Many windows rest on that, so a note gives rev-vdW-DF2's value with shared crowding where it differs. Each cycle has its own list of steps, whose choice can change a carbon-bearing precursor's growth hundreds of times, and decide whether there is any. A full layer can jam, since a step's products need their whole size in it, which can give a false lack of growth. Growth can be very sensitive to those sizes: making one residue 7% smaller cut one cycle's a hundredfold, and giving fragments that differ only in H their own sizes, in place of one, moved some onsets by over 200 K, in several functionals alike. Growth counts as the film's where it's near its composition, the precursor doesn't go on depositing with its residues, and no one foreign solid stays favoured, with over one atom a nm² of its foreign elements on the face, through all the doses (in unlimited growth, the precursor's) of the last cycle, or of most of the last ones where they swing. One usually is after some dose, so a real film may be impure. Growth doesn't count as self-limited where a longer dose of the precursor, or of a co-reactant with Al or Zn, was found to raise the deposit steeply, to several layers. All four functionals put every checked deposition from a halide, a carbonyl or RuO4 too far uphill, by about half of its enthalpy's mean size, so a lack of growth, or etching, may be false even where they agree. This model missed our pass mark against published processes (70% of each outcome right, and temperatures within 50 K, better than guessing their median and 75% in order). So did an earlier version, whose cases guided its changes. It ran at its own doses, on flat faces, and is fitted to no case, but wasn't built blind to any. Growth counted, self-limited or not, at any temperature that the paper tried, unless one foreign solid stayed favoured. The figures are rev-vdW-DF2's. Its new cases are too few for a pass. Of 6 processes that grew the metal, it grew it in 3, but all of those are just old cases with one more dose. In 6 that grew an oxide or a nitride, it grew no metal, but nothing else either. For 7 precursors, its temperatures of decomposition were a mean 219 K from the published ones (42% of the absolute temperature; +162 K with its sign), or 120 K (23%; +40 K) if their carbon can become graphite, against 85 K for guessing their median. Many of the published ones are only upper bounds, and one is disputed. On the old cases, which are no test of the changes, it grew the metal in 19 of the 24 that did (RPBE in 4, and rev-vdW-DF2 in 2 if every adsorbate crowds every other), and wrongly in 3 of the 11 that didn't. It was off by 78 K (16%; +58 K) in 18 lowest reported temperatures of growth, against 47 K for guessing, and by 267 K (50%; +255 K) in 8 of decomposition, or 126 K (24%; +37 K) with graphite, against 86 K. Temperatures outside 50 to 650 °C count as those ends, and without graphite 9 of the 15 precursors didn't decompose below 650 °C. Most of the processes that grew the metal burn the ligands of Ru, Rh or Ir, and none confirms the model's growth from a chloride, or of a silicide or an aluminide. The model also missed our pass mark on published processes for Co, Cu, Ni, Pt, W and four nitrides, with no silicide or aluminide among them. They were listed beforehand, but the model was then changed after runs on closely related cycles, and a few weren't calculated. In rev-vdW-DF2 it grew the metal in 13 of 15 that did (7 if every adsorbate crowds every other, and 4 in RPBE), though two of those were only a Cu precursor's own decomposition. The count stayed at 13 until more of nitrogen's steps were added, which made it 14, but that came after these results had been seen, so the gain is no test. It grew the metal in just 2 of 12 more that had been set aside as poorer tests. It grew a conducting nitride in 2 of 10 that did, and only from 450 °C. Of 28 that gave an oxide, another nitride or nothing, it wrongly grew the conductor in 11 (4 with that crowding), and nothing in 14. With O₂ or O₃ as the only co-reactant, all 12 processes of Co, Cu, Ni and W really gave oxides, but it gave the metal in 7. It was off by a mean 122 K (23% of the absolute temperature; +89 K with its sign) in 11 lowest reported temperatures of growth, most of all on the nitrides, against 79 K for guessing their median. In 11 temperatures of decomposition, many only bounds and none on Cu or Ni, it was off by 264 K (51%; +264 K), or 135 K (26%; +84 K) with graphite, against 66 K. Those figures count as 650 °C the 2 that didn't grow below that, and the 7 that didn't decompose (1 with graphite)."], "members": [{"member": "Ru(0001)", "note": "With shared crowding, none. The cycles already deposit from 623 K in rev-vdW-DF2 (solid C), 648 K in r²SCAN+rVV10 (solid C), 598 K in optB88-vdW (solid C) and 823 K in RPBE (solid C), and only the favouring of that solid keeps this from counting. How much of it would form wasn't calculated. At 400 °C rev-vdW-DF2 favours solid C after Ru(dmbd)(CO)3, by 1.12 eV an atom. The model keeps such atoms on top, for another dose to remove, so a real film may be less pure, or that solid. The precursor's carbon has no sink in the model's main runs, so any that stays shuts the face, and limits the growth by assumption. A lack of deposition by the precursor alone, or a window's upper end, is therefore no sign that it's stable. In the other limit, if its carbon can also become graphite with no barrier, which may be too easy, the precursor alone first goes on depositing at 275 °C in rev-vdW-DF2. Only bare C atoms and chains become graphite, so any other fragments can jam the face, and delay that by over 100 K.", "rev-vdW-DF2": 673.0, "r²SCAN+rVV10": 723.0, "optB88-vdW": 698.0, "RPBE": 898.0}, {"member": "Ru(10-11)", "note": "With shared crowding, none. The cycles already deposit from 623 K in rev-vdW-DF2 (solid C), 648 K in r²SCAN+rVV10 (solid C) and 648 K in optB88-vdW (solid C), and only the favouring of that solid keeps this from counting. How much of it would form wasn't calculated. At 400 °C rev-vdW-DF2 favours solid C after Ru(dmbd)(CO)3, by 0.88 eV an atom. The model keeps such atoms on top, for another dose to remove, so a real film may be less pure, or that solid. As the precursor lands, a ligand already lets go of much of its hold on the metal, so its binding includes that, and its first barriers aren't those of the whole molecule. Whether a search finds such a form is partly chance, and can make similar precursors' binding differ by over 2 eV. The precursor's carbon has no sink in the model's main runs, so any that stays shuts the face, and limits the growth by assumption. A lack of deposition by the precursor alone, or a window's upper end, is therefore no sign that it's stable. In the other limit, if its carbon can also become graphite with no barrier, which may be too easy, the precursor alone first goes on depositing at 275 °C in rev-vdW-DF2. Only bare C atoms and chains become graphite, so any other fragments can jam the face, and delay that by over 100 K.", "rev-vdW-DF2": 648.0, "r²SCAN+rVV10": 673.0, "optB88-vdW": 673.0, "RPBE": 748.0}, {"member": "Ru(10-15)", "note": "With shared crowding, 898 K. The cycles already deposit from 723 K in rev-vdW-DF2 (solid C), 773 K in r²SCAN+rVV10 (solid C) and 698 K in optB88-vdW (solid C), and only the favouring of that solid keeps this from counting. How much of it would form wasn't calculated. In the model all sites are alike, and each fragment and top has the best place that was found, so on this face every site can act as the step's edge, and the terraces have no paths of their own. As the precursor lands, a ligand already lets go of much of its hold on the metal, so its binding includes that, and its first barriers aren't those of the whole molecule. Whether a search finds such a form is partly chance, and can make similar precursors' binding differ by over 2 eV. The precursor's carbon has no sink in the model's main runs, so any that stays shuts the face, and limits the growth by assumption. A lack of deposition by the precursor alone, or a window's upper end, is therefore no sign that it's stable. In the other limit, if its carbon can also become graphite with no barrier, which may be too easy, the precursor alone first goes on depositing at 200 °C in rev-vdW-DF2. Only bare C atoms and chains become graphite, so any other fragments can jam the face, and delay that by over 100 K.", "rev-vdW-DF2": 773.0, "r²SCAN+rVV10": 798.0, "optB88-vdW": 748.0, "RPBE": 673.0}], "agreement": {"margin": 25.0, "all methods but RPBE": {"on_each_member's_sign": {"agree": 3, "disagree": 0}, "on_each_pair's_order": {"agree": 2, "disagree": 0, "too_close_to_tell": 1}}, "all methods": {"on_each_member's_sign": {"agree": 3, "disagree": 0}, "on_each_pair's_order": {"agree": 0, "disagree": 2, "too_close_to_tell": 1}}, "r²SCAN+rVV10 against rev-vdW-DF2": {"on_each_member's_sign": {"agree": 3, "disagree": 0}, "on_each_pair's_order": {"agree": 2, "disagree": 0, "too_close_to_tell": 1}, "mean_difference": 33.3, "mean_absolute_difference_as_percent_of_the_mean_size": 4.8, "mean_absolute_difference_in_changes_between_members_as_percent_of_their_mean_size": 20.0}, "optB88-vdW against rev-vdW-DF2": {"on_each_member's_sign": {"agree": 3, "disagree": 0}, "on_each_pair's_order": {"agree": 2, "disagree": 0, "too_close_to_tell": 1}, "mean_difference": 8.33, "mean_absolute_difference_as_percent_of_the_mean_size": 3.6, "mean_absolute_difference_in_changes_between_members_as_percent_of_their_mean_size": 40.0}, "RPBE against rev-vdW-DF2": {"on_each_member's_sign": {"agree": 3, "disagree": 0}, "on_each_pair's_order": {"agree": 0, "disagree": 2, "too_close_to_tell": 1}, "mean_difference": 75.0, "mean_absolute_difference_as_percent_of_the_mean_size": 20.3, "mean_absolute_difference_in_changes_between_members_as_percent_of_their_mean_size": 260.0}}}, {"quantity": "the lowest temperature at which one dose of the precursor by itself leaves a C atom a nm² in broken ligands, in K", "methods_and_checks": ["Our own mean-field simulations of thermal ALD on one face of the film, every 25 °C from 50 to 650 °C, with rate constants from plane-wave DFT: rev-vdW-DF2's structures and vibrations, and each functional's single points. Doses are 10 Pa of the precursor for 2 s and 100 Pa of each co-reactant for 10 s. optB88-vdW is close kin to rev-vdW-DF2, and RPBE has no dispersion, which can give a molecule a false barrier to landing. The model has only the film's own surface and buries free carbon only where a quantity says so, so it can miss the decomposition that ends a real window. It assumes that by-products never return, so that an uphill cycle can run, that a dose of Si or B limits itself, and that just one layer of a compound film can react in a cycle, and mixes freely. It also assumes that H and a co-reactant's own species don't crowd the precursor's, though in DFT's layers they do. Many windows rest on that, so a note gives rev-vdW-DF2's value with shared crowding where it differs. Each cycle has its own list of steps, whose choice can change a carbon-bearing precursor's growth hundreds of times, and decide whether there is any. A full layer can jam, since a step's products need their whole size in it, which can give a false lack of growth. Growth can be very sensitive to those sizes: making one residue 7% smaller cut one cycle's a hundredfold, and giving fragments that differ only in H their own sizes, in place of one, moved some onsets by over 200 K, in several functionals alike. Growth counts as the film's where it's near its composition, the precursor doesn't go on depositing with its residues, and no one foreign solid stays favoured, with over one atom a nm² of its foreign elements on the face, through all the doses (in unlimited growth, the precursor's) of the last cycle, or of most of the last ones where they swing. One usually is after some dose, so a real film may be impure. Growth doesn't count as self-limited where a longer dose of the precursor, or of a co-reactant with Al or Zn, was found to raise the deposit steeply, to several layers. All four functionals put every checked deposition from a halide, a carbonyl or RuO4 too far uphill, by about half of its enthalpy's mean size, so a lack of growth, or etching, may be false even where they agree. This model missed our pass mark against published processes (70% of each outcome right, and temperatures within 50 K, better than guessing their median and 75% in order). So did an earlier version, whose cases guided its changes. It ran at its own doses, on flat faces, and is fitted to no case, but wasn't built blind to any. Growth counted, self-limited or not, at any temperature that the paper tried, unless one foreign solid stayed favoured. The figures are rev-vdW-DF2's. Its new cases are too few for a pass. Of 6 processes that grew the metal, it grew it in 3, but all of those are just old cases with one more dose. In 6 that grew an oxide or a nitride, it grew no metal, but nothing else either. For 7 precursors, its temperatures of decomposition were a mean 219 K from the published ones (42% of the absolute temperature; +162 K with its sign), or 120 K (23%; +40 K) if their carbon can become graphite, against 85 K for guessing their median. Many of the published ones are only upper bounds, and one is disputed. On the old cases, which are no test of the changes, it grew the metal in 19 of the 24 that did (RPBE in 4, and rev-vdW-DF2 in 2 if every adsorbate crowds every other), and wrongly in 3 of the 11 that didn't. It was off by 78 K (16%; +58 K) in 18 lowest reported temperatures of growth, against 47 K for guessing, and by 267 K (50%; +255 K) in 8 of decomposition, or 126 K (24%; +37 K) with graphite, against 86 K. Temperatures outside 50 to 650 °C count as those ends, and without graphite 9 of the 15 precursors didn't decompose below 650 °C. Most of the processes that grew the metal burn the ligands of Ru, Rh or Ir, and none confirms the model's growth from a chloride, or of a silicide or an aluminide. The model also missed our pass mark on published processes for Co, Cu, Ni, Pt, W and four nitrides, with no silicide or aluminide among them. They were listed beforehand, but the model was then changed after runs on closely related cycles, and a few weren't calculated. In rev-vdW-DF2 it grew the metal in 13 of 15 that did (7 if every adsorbate crowds every other, and 4 in RPBE), though two of those were only a Cu precursor's own decomposition. The count stayed at 13 until more of nitrogen's steps were added, which made it 14, but that came after these results had been seen, so the gain is no test. It grew the metal in just 2 of 12 more that had been set aside as poorer tests. It grew a conducting nitride in 2 of 10 that did, and only from 450 °C. Of 28 that gave an oxide, another nitride or nothing, it wrongly grew the conductor in 11 (4 with that crowding), and nothing in 14. With O₂ or O₃ as the only co-reactant, all 12 processes of Co, Cu, Ni and W really gave oxides, but it gave the metal in 7. It was off by a mean 122 K (23% of the absolute temperature; +89 K with its sign) in 11 lowest reported temperatures of growth, most of all on the nitrides, against 79 K for guessing their median. In 11 temperatures of decomposition, many only bounds and none on Cu or Ni, it was off by 264 K (51%; +264 K), or 135 K (26%; +84 K) with graphite, against 66 K. Those figures count as 650 °C the 2 that didn't grow below that, and the 7 that didn't decompose (1 with graphite)."], "members": [{"member": "Ru(0001)", "note": "Perhaps lower in rev-vdW-DF2, r²SCAN+rVV10, optB88-vdW and RPBE. The precursor's carbon has no sink in the model's main runs, so any that stays shuts the face, and limits the growth by assumption. A lack of deposition by the precursor alone, or a window's upper end, is therefore no sign that it's stable. In the other limit, if its carbon can also become graphite with no barrier, which may be too easy, the precursor alone first goes on depositing at 275 °C in rev-vdW-DF2. Only bare C atoms and chains become graphite, so any other fragments can jam the face, and delay that by over 100 K.", "rev-vdW-DF2": 323.0, "r²SCAN+rVV10": 323.0, "optB88-vdW": 323.0, "RPBE": 323.0}, {"member": "Ru(10-11)", "note": "Perhaps lower in rev-vdW-DF2, r²SCAN+rVV10, optB88-vdW and RPBE. As the precursor lands, a ligand already lets go of much of its hold on the metal, so its binding includes that, and its first barriers aren't those of the whole molecule. Whether a search finds such a form is partly chance, and can make similar precursors' binding differ by over 2 eV. The precursor's carbon has no sink in the model's main runs, so any that stays shuts the face, and limits the growth by assumption. A lack of deposition by the precursor alone, or a window's upper end, is therefore no sign that it's stable. In the other limit, if its carbon can also become graphite with no barrier, which may be too easy, the precursor alone first goes on depositing at 275 °C in rev-vdW-DF2. Only bare C atoms and chains become graphite, so any other fragments can jam the face, and delay that by over 100 K.", "rev-vdW-DF2": 323.0, "r²SCAN+rVV10": 323.0, "optB88-vdW": 323.0, "RPBE": 323.0}, {"member": "Ru(10-15)", "note": "Perhaps lower in rev-vdW-DF2, r²SCAN+rVV10, optB88-vdW and RPBE. In the model all sites are alike, and each fragment and top has the best place that was found, so on this face every site can act as the step's edge, and the terraces have no paths of their own. As the precursor lands, a ligand already lets go of much of its hold on the metal, so its binding includes that, and its first barriers aren't those of the whole molecule. Whether a search finds such a form is partly chance, and can make similar precursors' binding differ by over 2 eV. The precursor's carbon has no sink in the model's main runs, so any that stays shuts the face, and limits the growth by assumption. A lack of deposition by the precursor alone, or a window's upper end, is therefore no sign that it's stable. In the other limit, if its carbon can also become graphite with no barrier, which may be too easy, the precursor alone first goes on depositing at 200 °C in rev-vdW-DF2. Only bare C atoms and chains become graphite, so any other fragments can jam the face, and delay that by over 100 K.", "rev-vdW-DF2": 323.0, "r²SCAN+rVV10": 323.0, "optB88-vdW": 323.0, "RPBE": 323.0}], "agreement": {"margin": 25.0, "all methods but RPBE": {"on_each_member's_sign": {"agree": 3, "disagree": 0}, "on_each_pair's_order": {"agree": 0, "disagree": 0, "too_close_to_tell": 3}}, "all methods": {"on_each_member's_sign": {"agree": 3, "disagree": 0}, "on_each_pair's_order": {"agree": 0, "disagree": 0, "too_close_to_tell": 3}}, "r²SCAN+rVV10 against rev-vdW-DF2": {"on_each_member's_sign": {"agree": 3, "disagree": 0}, "on_each_pair's_order": {"agree": 0, "disagree": 0, "too_close_to_tell": 3}, "mean_difference": 0.0, "mean_absolute_difference_as_percent_of_the_mean_size": 0.0, "mean_absolute_difference_in_changes_between_members_as_percent_of_their_mean_size": null}, "optB88-vdW against rev-vdW-DF2": {"on_each_member's_sign": {"agree": 3, "disagree": 0}, "on_each_pair's_order": {"agree": 0, "disagree": 0, "too_close_to_tell": 3}, "mean_difference": 0.0, "mean_absolute_difference_as_percent_of_the_mean_size": 0.0, "mean_absolute_difference_in_changes_between_members_as_percent_of_their_mean_size": null}, "RPBE against rev-vdW-DF2": {"on_each_member's_sign": {"agree": 3, "disagree": 0}, "on_each_pair's_order": {"agree": 0, "disagree": 0, "too_close_to_tell": 3}, "mean_difference": 0.0, "mean_absolute_difference_as_percent_of_the_mean_size": 0.0, "mean_absolute_difference_in_changes_between_members_as_percent_of_their_mean_size": null}}}, {"quantity": "the lowest temperature at which the precursor by itself goes on depositing if its carbon can also become graphite with no barrier, in K", "methods_and_checks": ["Our own mean-field simulations of thermal ALD on one face of the film, every 25 °C from 50 to 650 °C, with rate constants from plane-wave DFT: rev-vdW-DF2's structures and vibrations, and each functional's single points. Doses are 10 Pa of the precursor for 2 s and 100 Pa of each co-reactant for 10 s. optB88-vdW is close kin to rev-vdW-DF2, and RPBE has no dispersion, which can give a molecule a false barrier to landing. The model has only the film's own surface and buries free carbon only where a quantity says so, so it can miss the decomposition that ends a real window. It assumes that by-products never return, so that an uphill cycle can run, that a dose of Si or B limits itself, and that just one layer of a compound film can react in a cycle, and mixes freely. It also assumes that H and a co-reactant's own species don't crowd the precursor's, though in DFT's layers they do. Many windows rest on that, so a note gives rev-vdW-DF2's value with shared crowding where it differs. Each cycle has its own list of steps, whose choice can change a carbon-bearing precursor's growth hundreds of times, and decide whether there is any. A full layer can jam, since a step's products need their whole size in it, which can give a false lack of growth. Growth can be very sensitive to those sizes: making one residue 7% smaller cut one cycle's a hundredfold, and giving fragments that differ only in H their own sizes, in place of one, moved some onsets by over 200 K, in several functionals alike. Growth counts as the film's where it's near its composition, the precursor doesn't go on depositing with its residues, and no one foreign solid stays favoured, with over one atom a nm² of its foreign elements on the face, through all the doses (in unlimited growth, the precursor's) of the last cycle, or of most of the last ones where they swing. One usually is after some dose, so a real film may be impure. Growth doesn't count as self-limited where a longer dose of the precursor, or of a co-reactant with Al or Zn, was found to raise the deposit steeply, to several layers. All four functionals put every checked deposition from a halide, a carbonyl or RuO4 too far uphill, by about half of its enthalpy's mean size, so a lack of growth, or etching, may be false even where they agree. This model missed our pass mark against published processes (70% of each outcome right, and temperatures within 50 K, better than guessing their median and 75% in order). So did an earlier version, whose cases guided its changes. It ran at its own doses, on flat faces, and is fitted to no case, but wasn't built blind to any. Growth counted, self-limited or not, at any temperature that the paper tried, unless one foreign solid stayed favoured. The figures are rev-vdW-DF2's. Its new cases are too few for a pass. Of 6 processes that grew the metal, it grew it in 3, but all of those are just old cases with one more dose. In 6 that grew an oxide or a nitride, it grew no metal, but nothing else either. For 7 precursors, its temperatures of decomposition were a mean 219 K from the published ones (42% of the absolute temperature; +162 K with its sign), or 120 K (23%; +40 K) if their carbon can become graphite, against 85 K for guessing their median. Many of the published ones are only upper bounds, and one is disputed. On the old cases, which are no test of the changes, it grew the metal in 19 of the 24 that did (RPBE in 4, and rev-vdW-DF2 in 2 if every adsorbate crowds every other), and wrongly in 3 of the 11 that didn't. It was off by 78 K (16%; +58 K) in 18 lowest reported temperatures of growth, against 47 K for guessing, and by 267 K (50%; +255 K) in 8 of decomposition, or 126 K (24%; +37 K) with graphite, against 86 K. Temperatures outside 50 to 650 °C count as those ends, and without graphite 9 of the 15 precursors didn't decompose below 650 °C. Most of the processes that grew the metal burn the ligands of Ru, Rh or Ir, and none confirms the model's growth from a chloride, or of a silicide or an aluminide. The model also missed our pass mark on published processes for Co, Cu, Ni, Pt, W and four nitrides, with no silicide or aluminide among them. They were listed beforehand, but the model was then changed after runs on closely related cycles, and a few weren't calculated. In rev-vdW-DF2 it grew the metal in 13 of 15 that did (7 if every adsorbate crowds every other, and 4 in RPBE), though two of those were only a Cu precursor's own decomposition. The count stayed at 13 until more of nitrogen's steps were added, which made it 14, but that came after these results had been seen, so the gain is no test. It grew the metal in just 2 of 12 more that had been set aside as poorer tests. It grew a conducting nitride in 2 of 10 that did, and only from 450 °C. Of 28 that gave an oxide, another nitride or nothing, it wrongly grew the conductor in 11 (4 with that crowding), and nothing in 14. With O₂ or O₃ as the only co-reactant, all 12 processes of Co, Cu, Ni and W really gave oxides, but it gave the metal in 7. It was off by a mean 122 K (23% of the absolute temperature; +89 K with its sign) in 11 lowest reported temperatures of growth, most of all on the nitrides, against 79 K for guessing their median. In 11 temperatures of decomposition, many only bounds and none on Cu or Ni, it was off by 264 K (51%; +264 K), or 135 K (26%; +84 K) with graphite, against 66 K. Those figures count as 650 °C the 2 that didn't grow below that, and the 7 that didn't decompose (1 with graphite)."], "members": [{"member": "Ru(0001)", "note": "With shared crowding, 573 K. The precursor's carbon has no sink in the model's main runs, so any that stays shuts the face, and limits the growth by assumption. A lack of deposition by the precursor alone, or a window's upper end, is therefore no sign that it's stable. In the other limit, if its carbon can also become graphite with no barrier, which may be too easy, the precursor alone first goes on depositing at 275 °C in rev-vdW-DF2. Only bare C atoms and chains become graphite, so any other fragments can jam the face, and delay that by over 100 K.", "rev-vdW-DF2": 548.0, "r²SCAN+rVV10": 548.0, "optB88-vdW": 548.0, "RPBE": 473.0}, {"member": "Ru(10-11)", "note": "As the precursor lands, a ligand already lets go of much of its hold on the metal, so its binding includes that, and its first barriers aren't those of the whole molecule. Whether a search finds such a form is partly chance, and can make similar precursors' binding differ by over 2 eV. The precursor's carbon has no sink in the model's main runs, so any that stays shuts the face, and limits the growth by assumption. A lack of deposition by the precursor alone, or a window's upper end, is therefore no sign that it's stable. In the other limit, if its carbon can also become graphite with no barrier, which may be too easy, the precursor alone first goes on depositing at 275 °C in rev-vdW-DF2. Only bare C atoms and chains become graphite, so any other fragments can jam the face, and delay that by over 100 K.", "rev-vdW-DF2": 548.0, "r²SCAN+rVV10": 548.0, "optB88-vdW": 573.0, "RPBE": 473.0}, {"member": "Ru(10-15)", "note": "With shared crowding, 448 K. In the model all sites are alike, and each fragment and top has the best place that was found, so on this face every site can act as the step's edge, and the terraces have no paths of their own. As the precursor lands, a ligand already lets go of much of its hold on the metal, so its binding includes that, and its first barriers aren't those of the whole molecule. Whether a search finds such a form is partly chance, and can make similar precursors' binding differ by over 2 eV. The precursor's carbon has no sink in the model's main runs, so any that stays shuts the face, and limits the growth by assumption. A lack of deposition by the precursor alone, or a window's upper end, is therefore no sign that it's stable. In the other limit, if its carbon can also become graphite with no barrier, which may be too easy, the precursor alone first goes on depositing at 200 °C in rev-vdW-DF2. Only bare C atoms and chains become graphite, so any other fragments can jam the face, and delay that by over 100 K.", "rev-vdW-DF2": 473.0, "r²SCAN+rVV10": 498.0, "optB88-vdW": 473.0, "RPBE": 473.0}], "agreement": {"margin": 25.0, "all methods but RPBE": {"on_each_member's_sign": {"agree": 3, "disagree": 0}, "on_each_pair's_order": {"agree": 2, "disagree": 0, "too_close_to_tell": 1}}, "all methods": {"on_each_member's_sign": {"agree": 3, "disagree": 0}, "on_each_pair's_order": {"agree": 0, "disagree": 0, "too_close_to_tell": 3}}, "r²SCAN+rVV10 against rev-vdW-DF2": {"on_each_member's_sign": {"agree": 3, "disagree": 0}, "on_each_pair's_order": {"agree": 2, "disagree": 0, "too_close_to_tell": 1}, "mean_difference": 8.33, "mean_absolute_difference_as_percent_of_the_mean_size": 1.6, "mean_absolute_difference_in_changes_between_members_as_percent_of_their_mean_size": 33.3}, "optB88-vdW against rev-vdW-DF2": {"on_each_member's_sign": {"agree": 3, "disagree": 0}, "on_each_pair's_order": {"agree": 2, "disagree": 0, "too_close_to_tell": 1}, "mean_difference": 8.33, "mean_absolute_difference_as_percent_of_the_mean_size": 1.6, "mean_absolute_difference_in_changes_between_members_as_percent_of_their_mean_size": 33.3}, "RPBE against rev-vdW-DF2": {"on_each_member's_sign": {"agree": 3, "disagree": 0}, "on_each_pair's_order": {"agree": 0, "disagree": 0, "too_close_to_tell": 3}, "mean_difference": -50.0, "mean_absolute_difference_as_percent_of_the_mean_size": 9.6, "mean_absolute_difference_in_changes_between_members_as_percent_of_their_mean_size": 100.0}}}, {"quantity": "the width of the film's window of self-limited growth up to 400 °C, in K (25 for each temperature in it)", "methods_and_checks": ["Our own mean-field simulations of thermal ALD on one face of the film, every 25 °C from 50 to 650 °C, with rate constants from plane-wave DFT: rev-vdW-DF2's structures and vibrations, and each functional's single points. Doses are 10 Pa of the precursor for 2 s and 100 Pa of each co-reactant for 10 s. optB88-vdW is close kin to rev-vdW-DF2, and RPBE has no dispersion, which can give a molecule a false barrier to landing. The model has only the film's own surface and buries free carbon only where a quantity says so, so it can miss the decomposition that ends a real window. It assumes that by-products never return, so that an uphill cycle can run, that a dose of Si or B limits itself, and that just one layer of a compound film can react in a cycle, and mixes freely. It also assumes that H and a co-reactant's own species don't crowd the precursor's, though in DFT's layers they do. Many windows rest on that, so a note gives rev-vdW-DF2's value with shared crowding where it differs. Each cycle has its own list of steps, whose choice can change a carbon-bearing precursor's growth hundreds of times, and decide whether there is any. A full layer can jam, since a step's products need their whole size in it, which can give a false lack of growth. Growth can be very sensitive to those sizes: making one residue 7% smaller cut one cycle's a hundredfold, and giving fragments that differ only in H their own sizes, in place of one, moved some onsets by over 200 K, in several functionals alike. Growth counts as the film's where it's near its composition, the precursor doesn't go on depositing with its residues, and no one foreign solid stays favoured, with over one atom a nm² of its foreign elements on the face, through all the doses (in unlimited growth, the precursor's) of the last cycle, or of most of the last ones where they swing. One usually is after some dose, so a real film may be impure. Growth doesn't count as self-limited where a longer dose of the precursor, or of a co-reactant with Al or Zn, was found to raise the deposit steeply, to several layers. All four functionals put every checked deposition from a halide, a carbonyl or RuO4 too far uphill, by about half of its enthalpy's mean size, so a lack of growth, or etching, may be false even where they agree. This model missed our pass mark against published processes (70% of each outcome right, and temperatures within 50 K, better than guessing their median and 75% in order). So did an earlier version, whose cases guided its changes. It ran at its own doses, on flat faces, and is fitted to no case, but wasn't built blind to any. Growth counted, self-limited or not, at any temperature that the paper tried, unless one foreign solid stayed favoured. The figures are rev-vdW-DF2's. Its new cases are too few for a pass. Of 6 processes that grew the metal, it grew it in 3, but all of those are just old cases with one more dose. In 6 that grew an oxide or a nitride, it grew no metal, but nothing else either. For 7 precursors, its temperatures of decomposition were a mean 219 K from the published ones (42% of the absolute temperature; +162 K with its sign), or 120 K (23%; +40 K) if their carbon can become graphite, against 85 K for guessing their median. Many of the published ones are only upper bounds, and one is disputed. On the old cases, which are no test of the changes, it grew the metal in 19 of the 24 that did (RPBE in 4, and rev-vdW-DF2 in 2 if every adsorbate crowds every other), and wrongly in 3 of the 11 that didn't. It was off by 78 K (16%; +58 K) in 18 lowest reported temperatures of growth, against 47 K for guessing, and by 267 K (50%; +255 K) in 8 of decomposition, or 126 K (24%; +37 K) with graphite, against 86 K. Temperatures outside 50 to 650 °C count as those ends, and without graphite 9 of the 15 precursors didn't decompose below 650 °C. Most of the processes that grew the metal burn the ligands of Ru, Rh or Ir, and none confirms the model's growth from a chloride, or of a silicide or an aluminide. The model also missed our pass mark on published processes for Co, Cu, Ni, Pt, W and four nitrides, with no silicide or aluminide among them. They were listed beforehand, but the model was then changed after runs on closely related cycles, and a few weren't calculated. In rev-vdW-DF2 it grew the metal in 13 of 15 that did (7 if every adsorbate crowds every other, and 4 in RPBE), though two of those were only a Cu precursor's own decomposition. The count stayed at 13 until more of nitrogen's steps were added, which made it 14, but that came after these results had been seen, so the gain is no test. It grew the metal in just 2 of 12 more that had been set aside as poorer tests. It grew a conducting nitride in 2 of 10 that did, and only from 450 °C. Of 28 that gave an oxide, another nitride or nothing, it wrongly grew the conductor in 11 (4 with that crowding), and nothing in 14. With O₂ or O₃ as the only co-reactant, all 12 processes of Co, Cu, Ni and W really gave oxides, but it gave the metal in 7. It was off by a mean 122 K (23% of the absolute temperature; +89 K with its sign) in 11 lowest reported temperatures of growth, most of all on the nitrides, against 79 K for guessing their median. In 11 temperatures of decomposition, many only bounds and none on Cu or Ni, it was off by 264 K (51%; +264 K), or 135 K (26%; +84 K) with graphite, against 66 K. Those figures count as 650 °C the 2 that didn't grow below that, and the 7 that didn't decompose (1 with graphite)."], "members": [{"member": "Ru(0001)", "note": "With shared crowding, 0 K. The precursor's own deposition leaves 0 K of rev-vdW-DF2's window if its carbon can also become graphite with no barrier. At 400 °C rev-vdW-DF2 favours solid C after Ru(dmbd)(CO)3, by 1.12 eV an atom. The model keeps such atoms on top, for another dose to remove, so a real film may be less pure, or that solid. The precursor's carbon has no sink in the model's main runs, so any that stays shuts the face, and limits the growth by assumption. A lack of deposition by the precursor alone, or a window's upper end, is therefore no sign that it's stable. In the other limit, if its carbon can also become graphite with no barrier, which may be too easy, the precursor alone first goes on depositing at 275 °C in rev-vdW-DF2. Only bare C atoms and chains become graphite, so any other fragments can jam the face, and delay that by over 100 K.", "rev-vdW-DF2": 25.0, "r²SCAN+rVV10": 0.0, "optB88-vdW": 0.0, "RPBE": 0.0}, {"member": "Ru(10-11)", "note": "With shared crowding, 0 K. The precursor's own deposition leaves 0 K of rev-vdW-DF2's window if its carbon can also become graphite with no barrier. At 400 °C rev-vdW-DF2 favours solid C after Ru(dmbd)(CO)3, by 0.88 eV an atom. The model keeps such atoms on top, for another dose to remove, so a real film may be less pure, or that solid. As the precursor lands, a ligand already lets go of much of its hold on the metal, so its binding includes that, and its first barriers aren't those of the whole molecule. Whether a search finds such a form is partly chance, and can make similar precursors' binding differ by over 2 eV. The precursor's carbon has no sink in the model's main runs, so any that stays shuts the face, and limits the growth by assumption. A lack of deposition by the precursor alone, or a window's upper end, is therefore no sign that it's stable. In the other limit, if its carbon can also become graphite with no barrier, which may be too easy, the precursor alone first goes on depositing at 275 °C in rev-vdW-DF2. Only bare C atoms and chains become graphite, so any other fragments can jam the face, and delay that by over 100 K.", "rev-vdW-DF2": 50.0, "r²SCAN+rVV10": 25.0, "optB88-vdW": 25.0, "RPBE": 0.0}, {"member": "Ru(10-15)", "note": "In the model all sites are alike, and each fragment and top has the best place that was found, so on this face every site can act as the step's edge, and the terraces have no paths of their own. As the precursor lands, a ligand already lets go of much of its hold on the metal, so its binding includes that, and its first barriers aren't those of the whole molecule. Whether a search finds such a form is partly chance, and can make similar precursors' binding differ by over 2 eV. The precursor's carbon has no sink in the model's main runs, so any that stays shuts the face, and limits the growth by assumption. A lack of deposition by the precursor alone, or a window's upper end, is therefore no sign that it's stable. In the other limit, if its carbon can also become graphite with no barrier, which may be too easy, the precursor alone first goes on depositing at 200 °C in rev-vdW-DF2. Only bare C atoms and chains become graphite, so any other fragments can jam the face, and delay that by over 100 K.", "rev-vdW-DF2": 0.0, "r²SCAN+rVV10": 0.0, "optB88-vdW": 0.0, "RPBE": 25.0}], "agreement": {"margin": 25.0, "all methods but RPBE": {"on_each_member's_sign": {"agree": 0, "disagree": 0, "too_close_to_tell": 3}, "on_each_pair's_order": {"agree": 0, "disagree": 0, "too_close_to_tell": 3}}, "all methods": {"on_each_member's_sign": {"agree": 0, "disagree": 0, "too_close_to_tell": 3}, "on_each_pair's_order": {"agree": 0, "disagree": 0, "too_close_to_tell": 3}}, "r²SCAN+rVV10 against rev-vdW-DF2": {"on_each_member's_sign": {"agree": 0, "disagree": 0, "too_close_to_tell": 3}, "on_each_pair's_order": {"agree": 0, "disagree": 0, "too_close_to_tell": 3}, "mean_difference": -16.7, "mean_absolute_difference_as_percent_of_the_mean_size": null, "mean_absolute_difference_in_changes_between_members_as_percent_of_their_mean_size": 50.0}, "optB88-vdW against rev-vdW-DF2": {"on_each_member's_sign": {"agree": 0, "disagree": 0, "too_close_to_tell": 3}, "on_each_pair's_order": {"agree": 0, "disagree": 0, "too_close_to_tell": 3}, "mean_difference": -16.7, "mean_absolute_difference_as_percent_of_the_mean_size": null, "mean_absolute_difference_in_changes_between_members_as_percent_of_their_mean_size": 50.0}, "RPBE against rev-vdW-DF2": {"on_each_member's_sign": {"agree": 0, "disagree": 0, "too_close_to_tell": 3}, "on_each_pair's_order": {"agree": 0, "disagree": 0, "too_close_to_tell": 3}, "mean_difference": -16.7, "mean_absolute_difference_as_percent_of_the_mean_size": null, "mean_absolute_difference_in_changes_between_members_as_percent_of_their_mean_size": 150.0}}}]}